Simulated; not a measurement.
{"formula": "Y3Ga5SiO14", "space_group": "P3", "property": "band gap", "method": {"name": "HSE06, without phonons or spin–orbit coupling, but for the values that name the coupling", "program": "dft"}, "structure": {"cell": {"a": 7.932, "c": 5.017}, "sites": [["Y", "3d", 0.3152, 0.072, 0], ["Ga", "1a", 0, 0, 0.4573], ["Ga", "1b", "1/3", "2/3", 0.9866], ["Ga", "3d", 0.0937, 0.6643, 0.4845], ["Si", "1c", "2/3", "1/3", 0.5403], ["O", "1a", 0, 0, 0.8141], ["O", "1c", "2/3", "1/3", 0.2181], ["O", "3d", 0.0203, 0.8107, 0.2717], ["O", "3d", 0.1075, 0.5119, 0.2258], ["O", "3d", 0.182, 0.4397, 0.7463], ["O", "3d", 0.4704, 0.3191, 0.6747]], "relaxed_in": "r²SCAN", "starting_structure": "a guess, made by putting other elements into another crystal's structure, and relaxing or resizing it with learned potentials"}, "values": {"band_gap_eV": 5.46, "gap_type": "indirect, but nearly direct", "valence_top_at": "M", "conduction_bottom_at": "Γ", "least_direct_gap_eV": 5.48, "least_direct_gap_at": "Γ", "band_gap_with_spin_orbit_eV": 5.46}, "ground_state": {"method": "r²SCAN", "program": "dft", "energy_above_hull_meV_per_atom": 56, "band_gap_eV": 4.4, "magnetic_order": "none"}, "notes_on_the_results": {"notes": ["Spin–orbit coupling doesn't change the gap in r²SCAN on this structure, and so is taken not to change HSE06's."], "on_the_method": {"known_error": "In our tests on crystals other than halides to which it gave 4 to 6 eV, HSE06 missed 14 measured band gaps by 0.4 eV on average, nearly always too narrow, and 28 edges of absorption by as much, either way."}}, "run_times": {"this_property": ["HSE06 single point with band energies (23 atoms, 24 k-points, bands at 1 k-point): 38 s on 16 vCPUs (AMD EPYC).", "r²SCAN+SOC single point with band energies (23 atoms, 36 k-points, with a search for the band edges over many further k-points): 67 s on 16 vCPUs (AMD EPYC).", "Together these used 28 vCPU-minutes.", "Of these, the runs added for a study of the band edges with spin–orbit coupling (methods run: r²SCAN+SOC) used 18 vCPU-minutes.", "A calculation may also rest on runs that weren't added for it."]}}